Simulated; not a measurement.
{"material": "C2/m TaSb₂(20-1) on Pbca ZnAs(001)", "family": "metals on semiconductors and insulators", "design": {"substrate": "ZnAs", "film": "TaSb2", "fit": 1}, "method": "One abrupt interface between two stoichiometric slabs in vacuum, at 0 K, with the film strained to the substrate. Indices are on the axes of each space group's standard setting. Each crystal was relaxed beforehand in r²SCAN+rVV10 in VASP. The learned potential PET-MAD ranked its faces and endings, and with D3 chose the arrangement, and but for magnetic metals and some other magnets set the film's thinning and inner displacements and each slab's far face, which DFT holds as they are. r²SCAN+rVV10 in our DFT code (PAW, 480 eV, dipole correction) relaxed up to 6 Å on each side of the interface, and the same atoms of each slab alone, for up to three pairs of endings. The values are those of the pair with the highest work of separation less the cost of its two cuts, which is the potential's less what the bare slabs gain in DFT. Band edges are those of the unstrained bulk crystals in HSE06, plus any spin–orbit shift, lined up by the atoms' potentials in each slab's middle, and followed to the interface along any field there. The spin–orbit shifts of ZnAs are from r²SCAN in VASP.", "check_against_measurements": {"summary": "The barriers were compared with published measurements on 249 pairs, whatever face was measured and with a pair's two barriers related by its measured gap, and were 0.45 eV off for electrons and 0.53 for holes (root mean square), with the largest misses on wide gaps. Their differences between two substrates under one metal beat predicting none, though for electrons only narrowly without the gaps of over 5 eV, but those between two metals on one substrate didn't: they were 0.44 eV off against 0.38, though 70% of those measured at 0.2 eV or more had the right sign. The works were compared with those of 62 pairs, mostly from liquid drops on ceramics or glass and then raised by 28% (the median by which the solid metals' calculated surface energies exceed their liquids' measured surface tensions), and were 0.76 J/m² too high on average, most of all on nitrides, SiC and diamond, and their differences were worse than predicting none (1.04 against 0.54 J/m²). The dipole is unchecked. Where two metals' barriers were calculated to differ by 0.65 eV or more, the measured difference was typically a third of that, so a ranking of metals is the calculation's, and may not hold in real contacts. The 25 electron barriers that were calculated at 0.6 eV or less, with 1.5 eV or more for holes, were 0.5 eV too low on average. About a fifth of the library was added after this comparison: most of its magnets, ordered alloys and semimetals, every crystal of over 24 atoms, and those with Pr, Nd or a noble gas. Eleven electron barriers with those metals, seven of them Cr's, were then 0.77 eV off, or 0.43 without Cr on BN, which was 2.2 eV too low. Three more were stopped unfinished.", "properties": {"electron barrier": {"bar": "missed, with an error in a change of substrate of 0.63 eV, against a bar of 0.40 and 1.31 for predicting no change", "least_change_taken_as_resolved": "0.65 eV"}, "hole barrier": {"bar": "missed, with an error in a change of substrate of 0.80 eV, against a bar of 0.40 and 1.71 for predicting no change", "least_change_taken_as_resolved": "0.8 eV"}}, "failed": {"a barrier's change between two metals on one substrate": "an error of 0.44 eV, against a bar of 0.40 and 0.38 for predicting no change", "work of separation": "an error in a change of 1.04 J/m², against a bar of 0.45 and 0.54 for predicting no change"}}, "known_limit": "Against measurements of liquid metals on crystals with a gap, this method's works of separation did worse than predicting no change. They are those of ideal, clean faces, and can be many times the measured ones, above all on diamond, SiC and nitrides.", "warnings": ["Nothing tests how far the two crystals would react in time, or whether this interface could be grown. Other faces, endings or oxygen contents can give very different values."], "caution": "Some of these results are doubtful; see the notes after them.", "substrate": {"formula": "ZnAs", "space_group": "Pbca", "lattice_lengths_A": [5.661, 7.215, 7.531], "face": "(001)", "cells_in_the_ending": 1, "outer_planes_before_relaxing": "Zn₂As₂, Zn₂As₂ at 1.9 Å", "on_the_relaxed_bare_face": "each element's outermost atom lies at a depth of 0.0 Å for As and 0.6 Å for Zn", "hse06_gap_eV": 0.91, "r2scan_rvv10_gap_without_spin_orbit_coupling_eV": 0.78, "spin_orbit_coupling_included": true, "bare_ionisation_energy_eV": 4.84, "bare_electron_affinity_eV": 3.93}, "film": {"formula": "TaSb2", "space_group": "C2/m", "lattice_lengths_A": [10.245, 3.672, 8.328], "face": "(20-1)", "cells_in_the_ending": 1, "outer_planes_before_relaxing": "Sb, Sb at 0.3 Å, Ta at 1.0 Å, Ta at 2.1 Å", "on_the_relaxed_bare_face": "each element's outermost atom lies at a depth of 0.0 Å for Sb and 1.0 Å for Ta", "note": "The lattice lengths are the unstrained crystal's, and the bare levels the strained film's.", "bare_work_function_eV": 4.87}, "fit": "3 cells of TaSb₂(20-1) on 2 of ZnAs(001), with [1-32] along [110], in 81.7 Å² and 150 atoms; the film is strained by +2.8% and −0.3% in the plane and −0.4% along its normal", "values": {"electron_barrier_eV": 0.7, "hole_barrier_eV": 0.2, "work_of_separation_J_per_m2": 0.91, "shortest_distance_across_A": 2.55, "interface_dipole_eV": 0.24}, "standard_errors": {}, "definitions": {"electron_barrier_eV": "The substrate's conduction edge less the Fermi level.", "hole_barrier_eV": "The Fermi level less the substrate's valence edge.", "work_of_separation_J_per_m2": "The energy to part the interface into two relaxed slabs, with the film still strained.", "shortest_distance_across_A": "The shortest distance between an atom of the substrate and one of the film.", "interface_dipole_eV": "How far joining raises the film's levels against the substrate's, from where a common vacuum level puts them."}, "search": ["the learned potential PET-MAD, with D3's dispersion, relaxed 32 placings, and has a work of separation of 1.02 J/m² for this one", "ZnAs ends, before relaxing and in one cell of its face, in Zn₂As₂, Zn₂As₂ at 1.9 Å", "TaSb₂ ends, before relaxing and in one cell of its face, in Sb, Sb at 0.3 Å, Ta at 1.0 Å, Ta at 2.1 Å"], "other_endings": [], "bonding": "shortest distance across 2.55 Å (Sb–Zn, the film's atom first); contacts within 1.17 times their covalent radii and 0.7 Å of both atoms' shortest: Sb–Zn 4.9 per nm² at 2.55–2.99 Å, Ta–Zn 1.2 per nm² at 2.61 Å, Sb–As 2.4 per nm² at 2.81–2.84 Å, Ta–As 2.4 per nm² at 2.93–3.11 Å", "structure": {"cell_A": [[5.661, 7.215, 0.0], [-5.661, 7.215, 0.0], [0.0, 0.0, 50.4]], "symbols": "Zn Zn As As As As Zn Zn Zn Zn As As As As Zn Zn Zn Zn As As As As Zn Zn Zn Zn As As As As Zn Zn Zn Zn As As As As Zn Zn Zn Zn As As As As Zn Zn Zn Zn As As As As Zn Zn Zn Zn As As As As Zn Zn Zn Zn As As As As Zn Zn Zn Zn As As As As Zn Zn Zn Zn As As As As Zn Zn Zn Zn As As As As Zn Zn Sb Sb Ta Ta Sb Sb Sb Sb Ta Ta Sb Sb Sb Sb Ta Ta Sb Sb Sb Sb Ta Ta Sb Sb Sb Sb Ta Ta Sb Sb Sb Sb Ta Ta Sb Sb Sb Sb Ta Ta Sb Sb Sb Sb Ta Ta Sb Sb Sb Sb Ta Ta Sb Sb", "substrate_atoms": 96, "positions_from_the_learned_potential_A": [[2.89, 6.19, 7.92], [-0.07, 2.58, 7.92], [-2.06, 11.21, 7.37], [-0.77, 7.61, 7.37], [2.08, 3.06, 9.03], [0.74, 6.67, 9.03], [-2.36, 8.22, 9.33], [-0.49, 11.83, 9.33], [0.28, 0.87, 11.01], [2.55, 4.47, 11.01], [-0.8, 10.3, 11.27], [3.63, 6.69, 11.27], [0.78, 4.14, 12.78], [-3.61, 7.75, 12.78], [-0.22, 13.59, 13.02], [-2.61, 9.99, 13.02], [2.61, 6.38, 14.78], [0.22, 2.77, 14.78], [-2.05, 11.36, 15.02], [-0.78, 7.75, 15.02], [2.05, 3.07, 16.55], [0.78, 6.68, 16.55], [-2.61, 8.05, 16.79], [-0.22, 11.66, 16.79], [0.22, 0.84, 18.55], [2.61, 4.44, 18.55], [-0.78, 10.29, 18.79], [3.61, 6.68, 18.79], [0.78, 4.14, 20.32], [-3.61, 7.75, 20.32], [-0.22, 13.59, 20.56], [-2.61, 9.99, 20.56], [2.61, 6.38, 22.31], [0.22, 2.77, 22.31], [-2.05, 11.36, 22.55], [-0.78, 7.75, 22.55], [2.06, 3.05, 24.03], [0.78, 6.74, 24.12], [-2.62, 8.02, 24.37], [-0.21, 11.62, 24.37], [0.13, 0.89, 25.95], [2.54, 4.69, 25.75], [-0.75, 10.16, 26.33], [3.67, 6.72, 26.34], [0.85, 4.5, 27.52], [-4.01, 7.81, 27.89], [-0.1, 13.28, 27.77], [-2.9, 10.08, 27.62], [-2.77, 6.19, 7.92], [-0.07, 9.8, 7.92], [-2.06, 4.0, 7.37], [4.89, 7.61, 7.37], [2.08, 10.28, 9.03], [-4.92, 6.67, 9.03], [3.31, 8.22, 9.33], [-0.49, 4.62, 9.33], [0.28, 8.08, 11.01], [-3.11, 4.47, 11.01], [-0.8, 3.09, 11.27], [-2.03, 6.69, 11.27], [0.78, 11.36, 12.78], [2.05, 7.75, 12.78], [-0.22, 6.38, 13.02], [3.05, 9.99, 13.02], [-3.05, 6.38, 14.78], [0.22, 9.99, 14.78], [-2.05, 4.14, 15.02], [4.88, 7.75, 15.02], [2.05, 10.29, 16.55], [-4.88, 6.68, 16.55], [3.05, 8.05, 16.79], [-0.22, 4.44, 16.79], [0.22, 8.05, 18.55], [-3.05, 4.44, 18.55], [-0.78, 3.07, 18.79], [-2.05, 6.68, 18.79], [0.78, 11.36, 20.32], [2.05, 7.75, 20.32], [-0.22, 6.38, 20.56], [3.05, 9.99, 20.56], [-3.05, 6.38, 22.31], [0.22, 9.99, 22.31], [-2.05, 4.14, 22.55], [4.88, 7.75, 22.55], [2.05, 10.29, 24.07], [-4.89, 6.66, 24.06], [3.05, 8.08, 24.3], [-0.19, 4.52, 24.2], [0.22, 7.91, 26.26], [-2.92, 4.44, 26.0], [-0.68, 3.19, 26.18], [-2.27, 6.72, 26.48], [0.97, 11.09, 27.79], [2.15, 7.64, 28.02], [-0.65, 6.55, 28.33], [3.25, 9.78, 27.77], [-2.75, 9.63, 43.03], [2.91, 6.44, 42.81], [-0.87, 11.57, 41.97], [2.91, 8.76, 40.9], [4.8, 6.7, 40.37], [-2.75, 10.79, 39.95], [-0.86, 8.94, 38.0], [-0.86, 13.07, 37.68], [2.92, 3.78, 37.06], [4.8, 8.12, 35.91], [2.92, 6.05, 35.28], [-0.86, 10.18, 34.97], [4.79, 8.26, 32.94], [2.86, 5.23, 32.64], [-0.84, 10.48, 32.11], [2.73, 7.5, 30.86], [-0.93, 12.79, 30.22], [-2.6, 9.6, 30.1], [1.02, 9.63, 43.03], [-4.64, 6.44, 42.81], [-2.75, 4.36, 41.97], [1.03, 1.54, 40.9], [-2.75, 6.7, 40.37], [1.02, 10.79, 39.95], [2.92, 8.94, 38.0], [-2.74, 5.85, 37.68], [1.03, 11.0, 37.06], [-2.75, 8.12, 35.91], [-4.63, 6.05, 35.28], [2.91, 10.18, 34.97], [-2.71, 8.33, 33.0], [1.1, 12.49, 32.58], [2.93, 10.32, 32.03], [-4.47, 7.51, 30.78], [-2.68, 5.42, 30.08], [0.89, 9.6, 30.1], [-0.87, 2.42, 43.03], [-0.86, 6.44, 42.81], [1.02, 4.36, 41.97], [-0.86, 8.76, 40.9], [1.03, 6.7, 40.37], [-0.86, 3.58, 39.95], [1.03, 1.73, 38.0], [1.03, 5.85, 37.68], [-0.86, 3.78, 37.06], [1.03, 8.12, 35.91], [-0.86, 6.05, 35.28], [1.03, 2.96, 34.97], [0.99, 8.34, 33.01], [-0.89, 5.18, 32.62], [1.0, 3.08, 32.04], [-0.84, 7.47, 30.99], [1.02, 5.32, 30.25], [-0.87, 2.19, 29.94]], "relaxed_positions_A": [[2.89, 6.19, 7.92], [-0.07, 2.58, 7.92], [-2.06, 11.21, 7.37], [-0.77, 7.61, 7.37], [2.08, 3.06, 9.03], [0.74, 6.67, 9.03], [-2.36, 8.22, 9.33], [-0.49, 11.83, 9.33], [0.28, 0.87, 11.01], [2.55, 4.47, 11.01], [-0.8, 10.3, 11.27], [3.63, 6.69, 11.27], [0.78, 4.14, 12.78], [-3.61, 7.75, 12.78], [-0.22, 13.59, 13.02], [-2.61, 9.99, 13.02], [2.61, 6.38, 14.78], [0.22, 2.77, 14.78], [-2.05, 11.36, 15.02], [-0.78, 7.75, 15.02], [2.05, 3.07, 16.55], [0.78, 6.68, 16.55], [-2.61, 8.05, 16.79], [-0.22, 11.66, 16.79], [0.22, 0.84, 18.55], [2.61, 4.44, 18.55], [-0.78, 10.29, 18.79], [3.61, 6.68, 18.79], [0.78, 4.14, 20.32], [-3.61, 7.75, 20.32], [-0.22, 13.59, 20.56], [-2.61, 9.99, 20.56], [2.61, 6.38, 22.31], [0.22, 2.77, 22.31], [-2.05, 11.36, 22.55], [-0.78, 7.75, 22.55], [2.05, 3.03, 24.02], [0.78, 6.71, 24.11], [-2.62, 8.03, 24.38], [-0.22, 11.58, 24.4], [0.13, 0.88, 25.94], [2.81, 4.53, 25.78], [-0.73, 10.06, 26.38], [3.71, 6.69, 26.35], [0.93, 4.69, 27.47], [-4.06, 7.84, 27.89], [-0.09, 13.25, 27.87], [-2.91, 10.14, 27.74], [-2.77, 6.19, 7.92], [-0.07, 9.8, 7.92], [-2.06, 4.0, 7.37], [4.89, 7.61, 7.37], [2.08, 10.28, 9.03], [-4.92, 6.67, 9.03], [3.31, 8.22, 9.33], [-0.49, 4.62, 9.33], [0.28, 8.08, 11.01], [-3.11, 4.47, 11.01], [-0.8, 3.09, 11.27], [-2.03, 6.69, 11.27], [0.78, 11.36, 12.78], [2.05, 7.75, 12.78], [-0.22, 6.38, 13.02], [3.05, 9.99, 13.02], [-3.05, 6.38, 14.78], [0.22, 9.99, 14.78], [-2.05, 4.14, 15.02], [4.88, 7.75, 15.02], [2.05, 10.29, 16.55], [-4.88, 6.68, 16.55], [3.05, 8.05, 16.79], [-0.22, 4.44, 16.79], [0.22, 8.05, 18.55], [-3.05, 4.44, 18.55], [-0.78, 3.07, 18.79], [-2.05, 6.68, 18.79], [0.78, 11.36, 20.32], [2.05, 7.75, 20.32], [-0.22, 6.38, 20.56], [3.05, 9.99, 20.56], [-3.05, 6.38, 22.31], [0.22, 9.99, 22.31], [-2.05, 4.14, 22.55], [4.88, 7.75, 22.55], [2.06, 10.27, 24.08], [-4.89, 6.63, 24.04], [3.05, 8.05, 24.34], [-0.19, 4.5, 24.23], [0.32, 7.76, 26.33], [-2.86, 4.4, 26.01], [-0.6, 3.22, 26.26], [-2.31, 6.72, 26.47], [1.01, 11.08, 27.81], [2.23, 7.67, 28.03], [-1.0, 7.11, 28.51], [3.32, 9.81, 27.81], [-2.87, 9.65, 43.18], [2.8, 6.46, 42.95], [-0.98, 11.59, 42.11], [2.8, 8.78, 41.05], [4.68, 6.71, 40.51], [-2.86, 10.81, 40.09], [-0.97, 8.96, 38.14], [-0.97, 13.09, 37.82], [2.8, 3.8, 37.2], [4.69, 8.14, 36.05], [2.8, 6.07, 35.42], [-0.97, 10.2, 35.11], [4.68, 8.3, 33.07], [2.78, 5.26, 32.73], [-0.96, 10.45, 32.23], [2.71, 7.49, 30.92], [-1.06, 12.74, 30.25], [-2.75, 9.62, 30.22], [0.91, 9.65, 43.18], [-4.75, 6.46, 42.95], [-2.87, 4.38, 42.11], [0.91, 1.56, 41.05], [-2.86, 6.71, 40.51], [0.91, 10.81, 40.09], [2.8, 8.96, 38.14], [-2.86, 5.87, 37.82], [0.92, 11.02, 37.2], [-2.86, 8.14, 36.05], [-4.75, 6.07, 35.42], [2.8, 10.2, 35.11], [-2.86, 8.36, 33.13], [0.96, 12.5, 32.68], [2.81, 10.36, 32.16], [-4.67, 7.55, 30.92], [-2.86, 5.46, 30.17], [0.83, 9.62, 30.19], [-0.98, 2.43, 43.18], [-0.98, 6.46, 42.95], [0.91, 4.38, 42.11], [-0.98, 8.78, 41.05], [0.91, 6.71, 40.51], [-0.98, 3.6, 40.09], [0.91, 1.74, 38.14], [0.91, 5.87, 37.82], [-0.97, 3.8, 37.2], [0.91, 8.14, 36.05], [-0.97, 6.07, 35.42], [0.91, 2.98, 35.11], [0.92, 8.33, 33.1], [-1.02, 5.22, 32.71], [0.89, 3.16, 32.15], [-0.97, 7.54, 31.09], [0.85, 5.37, 30.22], [-0.99, 2.3, 30.08]], "largest_force_eV_per_A": 0.04}, "notes_on_the_results": {"warnings": ["TaSb₂ has few states at its Fermi level, which its faces, strain or doping can therefore move, and it's calculated without spin–orbit coupling.", "The crystals have begun to react or mix, and the values include that. These atoms have lost at least half of their shortest bonds to their own crystal, and are bonded to the other: 1 Zn of ZnAs (from As to Ta).", "The comparison with measurements had no search of the whole zone, and took every spin–orbit shift from r²SCAN, so it doesn't test how the edges of ZnAs are found here."]}, "run_times": ["structure search with the learned potential PET-MAD and D3 (150 atoms): 280 s on 16 vCPUs (AMD EPYC).", "r²SCAN+rVV10 potentials and edges of a bulk crystal in our DFT code (16 atoms): 7 s on 16 vCPUs (AMD EPYC).", "HSE06 band edges of a bulk crystal in our DFT code (16 atoms): 13 s on 16 vCPUs (AMD EPYC).", "r²SCAN+rVV10 relaxation of a slab in our DFT code, 3 runs (54 to 150 atoms): 109 to 1,412 s each on 16 vCPUs (Intel Xeon).", "r²SCAN+rVV10 single point of a slab in our DFT code (150 atoms): 693 s on 60 vCPUs (Intel Xeon).", "r²SCAN+rVV10 single point of a slab in our DFT code, 2 runs (54 to 96 atoms): 181 to 439 s each on 16 vCPUs (Intel Xeon).", "HSE06 band edges of ZnAs, at listed points and over the zone, in our DFT code (16 atoms): 15 s on 16 vCPUs (AMD EPYC)."]}